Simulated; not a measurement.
{"formula": "LiBa4AuO6", "space_group": "Cmcm", "property": "orbital make-up of the electronic states", "method": {"name": "r²SCAN, with Löwdin's projections of the states", "program": "our DFT code", "known_error": "In our tests on 61 crystals, our DFT code and VASP agreed within 0.05 eV on a centre and 1 point on a share nine times in ten, but another choice of orbitals often changes a share by 10 to 60% of itself, and typically moves a centre by 0.1 eV, or by 0.3 for an early metal's d and 0.7 for a metal's p."}, "notes": ["Our DFT code projects the states on free atoms' orbitals, made orthogonal by Löwdin's method, and our own script averages over energy, so counts and shares are approximate.", "A shell's centre is the mean energy of the middle 80% of its filled states, over all its element's atoms, and its marks are the means around their 10% and 90% points. Its count includes its share of the bonds, so a formally empty shell has one too.", "What a shell has below the lowest energy that is counted, as in the 2s bands of N, O and F, is left out, so its count can be short.", "Energies are from the valence-band top, and states are counted down to −12 eV, or −17 for Ba 5p. A shell may have gaps between its marks, so its centre is a mean and needn't be a level. Weight in a distant band can pull a mark far out, and the centre too.", "The shares of the highest filled and the lowest empty state are means over any states that are degenerate with them. Those within 0.3 eV can differ, since a flatter band nearby can outweigh that state.", "The rest of the states lies in shells that aren't named, such as most elements' outer s, or in no orbital, as between the atoms. Most metals' empty p shells aren't projected on, so their neighbours' counts and shares take in part of that weight.", "The empty d shell of Ba is projected on for the shares, and not for the counts.", "The d shell of Ba is wide enough to take in part of the neighbours' states, so its weight in the filled states can be too high.", "These states are calculated without spin–orbit coupling, which would split Au 5d and Ba 5p.", "The remaining notes are on the crystal's structure and ground state.", "In our tests on compounds of Rh, Ir, Pd, Pt or Au with oxygen or a halogen, the gap in r²SCAN was typically 30 to 50% narrower than HSE06's, which may itself be too wide."], "values": {"filled_shells": {"Ba 5p": {"electrons_per_atom": 5.9, "centre_eV": -11.11, "lower_mark_eV": -11.6, "upper_mark_eV": -10.2}, "Au 5d": {"electrons_per_atom": 8.8, "centre_eV": -4.78, "lower_mark_eV": -6.0, "upper_mark_eV": -1.5}, "O 2p": {"electrons_per_atom": 5.3, "centre_eV": -1.63, "lower_mark_eV": -4.7, "upper_mark_eV": -0.4}}, "shares_within_0.3_eV_of_the_valence_band_top_percent": {"O 2p": 88, "Ba 5d": 5, "Au 5d": 1, "the rest": 6}, "shares_within_0.3_eV_of_the_conduction_band_bottom_percent": {"O 2p": 50, "Au 5d": 34, "Ba 5d": 7, "the rest": 9}, "shares_of_the_highest_filled_state_percent": {"O 2p": 90, "Ba 5d": 2, "Au 5d": 1, "the rest": 8}, "shares_of_the_lowest_empty_state_percent": {"O 2p": 47, "Au 5d": 35, "Ba 5d": 8, "the rest": 10}}, "structure": {"cell": {"a": 13.243, "b": 5.752, "c": 11.248}, "sites": [["Li", "4c", 0, 0.4741, 0.25], ["Ba", "8e", 0.3538, 0, 0], ["Ba", "8g", 0.1497, 0.0386, 0.25], ["Au", "4a", 0, 0, 0], ["O", "8e", 0.1531, 0, 0], ["O", "8f", 0, 0.2682, 0.1121], ["O", "8g", 0.1535, 0.5845, 0.25]], "relaxed_in": "r²SCAN", "starting_structure": "a guess, made by putting other elements into another crystal's structure, and relaxing or resizing it with learned potentials"}, "ground_state": {"method": "r²SCAN", "program": "our DFT code", "energy_above_hull_meV_per_atom": 0, "magnetic_order": "none"}, "notes_on_the_results": {"notes": ["The highest energy at which Ba 5p holds most of the states is −10.59 eV, and the next band begins 4.30 eV above that."]}, "run_times": {"this_property": ["Our DFT code, r²SCAN single point with density of states, 2 runs (24 atoms, 75 k-points, 605-point k-mesh for the density of states): 24 to 69 s each on 16 vCPUs.", "Of these, the runs added for the analysis of the shells (methods run: r²SCAN) used 6.4 vCPU-minutes.", "Of these, the runs added for the analysis of the band edges (methods run: r²SCAN) used 18 vCPU-minutes.", "A calculation may also rest on runs that weren't added for it."]}}